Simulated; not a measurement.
{"reaction": "Rh(C2H4)Cp + GeH4 → RhH(C2H4)(GeH3)Cp", "what": "Oxidative addition in the gas: the metal inserts into the Ge–H bond of GeH4.", "abbreviations": {"Cp": "cyclopentadienyl, C5H5"}, "about": "One reaction of two uncharged molecules in the gas. The first is a precursor for atomic layer or chemical vapour deposition, a fragment of one or the product of its earlier exchanges, and the other a co-reactant, etchant, by-product or radical that it may meet. Such reactions run where doses overlap, and are only analogues of those on a surface. The reaction was listed by rule, so the same pair may react faster in another way, and its molecules may never have been made. Each is taken as a monomer, though some, such as BH3 and many of Al's, dimerise. Formulas show which atoms are joined, and no multiple bonds.", "method": {"program": "PySCF 2.15.1, in Gaussian basis sets with density fitting. Elements beyond Kr have scalar-relativistic core potentials, and lighter ones no relativity.", "search": "The learned potential OrbMol-v2 searched each molecule's shapes, conformers and spins. It sought the path from random guesses with the bonds half made, and by drawing the free molecules together, and followed each saddle down on both sides. Isomers of one complex are taken to interconvert freely.", "structures": "The lowest few forms of each molecule and the lowest path's saddles were relaxed in ωB97X-D3(BJ), in def2-TZVP with def2-SVP on C and H. So were that path's intermediates, and the reactants' complex and the deepest one where the potential binds them by over 34 kJ/mol, in one whole spin. That functional also gave the harmonic vibrations (by finite differences), the dipoles, the Mayer bond orders and the Hirshfeld charges, whose free atoms are spherical, spin-restricted Hartree–Fock ones.", "energies": "Single points on those structures in def2-TZVPD, with no counterpoise correction. ωB97M-V is the main method, and each molecule has the spin that is lowest in it. Open shells are unrestricted, and so is a singlet saddle, pair's complex or molecule with a partly filled d shell, where ωB97X-D3(BJ) finds that lower. Those states were tested for stability only in that functional, from which the others start. The d⁰ molecules of Cr, Ru and Os were tested too, unless a doubt says otherwise, but are taken as open shells only where all four functionals prefer that by 8 kJ/mol or more, since exact exchange favours it. Other singlet molecules are restricted and untested. r²SCAN has no exact exchange, and usually puts barriers too low. Spin–orbit coupling is left out, but for the levels of free O, OH and halogen atoms, which are from separate first-order PBE0 runs in our DFT code.", "thermal_terms": "Ideal gases at 1 bar, of rigid rotors with unscaled harmonic vibrations, each in one conformer. The entropy of modes under about 100 cm⁻¹ is damped by Grimme's formula. All the methods share these terms.", "rates": "Transition-state theory from the free reactants over each saddle, with Eckart's tunnelling. That is in series with their meeting, as hard spheres 5 Å across, and with the products' parting, by detailed balance with such a meeting (or for a single product, with its falling apart at kT/h). They're forward rates, in the limit of high pressure, with any complex in a steady state. An error of 10 kJ/mol changes one eightfold at 300 °C. The shared entropies' error can be tenfold too, and isn't in the spread."}, "known_errors": ["Against measurements on small molecules, ωB97M-V missed three of our five marks. Its reaction enthalpies are off by 7 kJ/mol on average (8%) in 27 cases with no transition metal, which passed, and by 20 (24%) in 14 with one, which missed. Its 16 rates of abstraction are off threefold on average, which passed. Its 12 other rates are off twentyfold, and their changes between like cases by 106%, which missed. The worst are its only two of transition metals: Ti(NMe2)4 with NH3 is ten million times too slow, for no known reason, and Fe(CO)4 with H2, which changes spin, 20,000 times too fast. Its 20 activation energies are off by 7 kJ/mol (42%), which missed. In that order CCSD(T), which lacks that Ti case, is off by 6%, 16%, elevenfold, eightfold and 21%. Four more cases have no calculated rate. Nearly all the rates are of silanes and germanes, and none is of Mo, W, Ru, Rh or Ir, nor of an exchange between centres, a silylation, an addition to an oxo or a transfer of O.", "In 47 random cases with a rate, most of them small, a separate search from other random starts gave one over ten times higher in 1 (2%), by 300,000 times, and over ten times lower in 2.", "DFT refines only the potential's lowest saddle for a stage, unless that fails. "], "molecules": {"Rh(C2H4)Cp": {"spin": "singlet", "other_spins_over_it_kJ_mol": {"triplet": {"ωB97M-V": 27.5, "PW6B95-D3(BJ)": 28.3, "PBE0-D3(BJ)": 26.4, "r²SCAN-D4": 26.0}}, "charges_e": ["Rh +0.31"], "dipole_D": 0.88, "symmetry_number": 1}, "GeH4": {"spin": "singlet", "reacting_bonds": ["Ge–H 1.53 Å, order 0.96"], "charges_e": ["Ge +0.24"], "dipole_D": 0.0, "symmetry_number": 12}, "RhH(C2H4)(GeH3)Cp": {"spin": "singlet", "reacting_bonds": ["Rh–Ge 2.38 Å, order 0.84", "Rh–H 1.55 Å, order 0.77"], "charges_e": ["Rh +0.29"], "dipole_D": 2.63, "symmetry_number": 1}}, "the_parted_bond_in_the_product": "Ge–H 2.28 Å, order 0.14", "reaction_enthalpy_at_298_K_kJ_mol": {"ωB97M-V": -161.3, "PW6B95-D3(BJ)": -155.9, "PBE0-D3(BJ)": -170.0, "r²SCAN-D4": -180.5, "range": "24.6 kJ/mol, 15% of their mean size", "signs": "agree"}, "of_which_zero_point_kJ_mol": 11.7, "reaction_entropy_at_298_K_J_mol_K": -146.6, "ωB97M-V_reaction_free_energy_at_1_bar_kJ_mol": {"100 °C": -106.2, "200 °C": -91.2, "300 °C": -76.3, "400 °C": -61.5}, "paths": [{"whole_spin": "singlet", "tries": 76, "path": "The lowest found. A lower one may exist.", "stages": [{"no_barrier": "On the potential the free reactants can fall together into the product with no barrier. ωB97X-D3(BJ) single points at 26 places on that approach, from +9 to -189 kJ/mol over those molecules in their lowest spins, show none over 4 kJ/mol, though one between two of them wouldn't show, and that functional and basis tend to bind more than ωB97M-V does."}]}], "rates": {"no_saddle": "The methods enter only by the reaction's free energy, so their agreement says nothing of the rate's error.", "°C": [100, 200, 300, 400], "log10_rate_constant_cm3_per_molecule_and_s": {"hard spheres": [-9.5, -9.5, -9.4, -9.4]}, "ωB97M-V_log10_chance_per_collision": [0.0, 0.0, 0.0, 0.0], "ωB97M-V_limited_at_300_°C_by": "the reactants' meeting, so this is only a ceiling, and the need to line up can make the real rate far lower"}, "doubts": ["A single product has to lose its energy in collisions, so at a reactor's low pressure the rate can be far lower, or the product may fall apart in another way."], "run_times": ["search over shapes, conformers and spins, with the learned potential OrbMol-v2, 3 runs (5 to 22 atoms): 10 to 128 s each on 4 vCPUs (Intel Xeon).", "ωB97X-D3(BJ) relaxations and vibrations, and single points in four functionals, in PySCF, 2 runs (17 to 22 atoms): 2,237 to 3,658 s each on 8 vCPUs (AMD EPYC).", "ωB97X-D3(BJ) relaxations and vibrations, and single points in four functionals, in PySCF (5 atoms): 24 s on 4 vCPUs (AMD EPYC).", "search for a reaction's path, with the learned potential OrbMol-v2 (22 atoms): 530 s on 16 vCPUs (AMD EPYC).", "ωB97X-D3(BJ) single points along a path, in PySCF (22 atoms): 1,686 s on 8 vCPUs (AMD EPYC)."]}